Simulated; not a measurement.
{"series": "Adsorption of the disubstituted silanes, SiH2X2, on bare rutile SnO₂(110)", "what_changes": "the group X", "about": "These values are gathered from the members' own records, and the series may have further members that aren't given here. A pair of members is compared in the methods that have both. The methods disagree on it if two put it in opposite orders, each by more than any stated margin, and it's otherwise too close to tell if one is within that margin. Signs are counted likewise. A percentage is null where the mean size is within the margin. Agreement between methods doesn't show that they're right.", "quantities": [{"quantity": "adsorption energy, in eV", "methods_and_checks": ["Plane-wave PAW DFT, with one adsorbate in a periodic slab's cell. A learned potential proposed the poses, r²SCAN+rVV10 relaxed the best, and the other functionals took its lowest structure, which they relaxed again on metals and left as it was elsewhere, so another form may be lower in them. Each value is for the lowest structure found in which the adsorbate stays whole, counted from the clean slab and the free adsorbate, and is negative for binding. A member that reacted in every start, or in effect in its lowest structure, is missing. Reactions weren't searched for and no barrier was calculated, so a member with no remark on a lower product may be only metastable too. Members can also differ in their cell, as each one's coverage shows, and unlike surfaces in their slab's thickness and in how fully they're ended."], "members": [{"member": "SiH2Cl2", "note": "0.8 per nm²; Cl partly bonded to the surface's Sn at 2.83 Å; the search also met a lower product of a reaction, at -3.48 eV in r²SCAN+rVV10; that product may have a partly filled band, so its energy may depend more than usual on the coverage; its class is unchecked against measurements; its own record has a doubt", "r²SCAN+rVV10": -1.15, "rev-vdW-DF2": -0.91, "RPBE-D3": -0.73, "HSE06-D3": -1.22, "ωB97M-V": -1.25}, {"member": "SiH2(NEt2)2", "note": "0.6 per nm²; H bonded to the surface's Sn at 1.92 Å; the search also met a lower product of a reaction, at -4.42 eV in r²SCAN+rVV10; that product may have a partly filled band, so its energy may depend more than usual on the coverage; its class is unchecked against measurements; its own record has a doubt", "r²SCAN+rVV10": -1.98, "rev-vdW-DF2": -1.64, "RPBE-D3": -1.49, "HSE06-D3": -2.04, "ωB97M-V": -1.95}, {"member": "SiH2(NHtBu)2", "note": "0.6 per nm²; N bonded to the surface's Sn at 2.36 Å, hydrogen-bonded; the search also met a lower product of a reaction, at -4.60 eV in r²SCAN+rVV10; that product may have a partly filled band, so its energy may depend more than usual on the coverage; its class is unchecked against measurements; its own record has a doubt", "r²SCAN+rVV10": -2.61, "rev-vdW-DF2": -2.19, "RPBE-D3": -1.97, "HSE06-D3": -2.71, "ωB97M-V": -2.69}], "agreement": {"margin": 0.05, "all methods": {"on_each_member's_sign": {"agree": 3, "disagree": 0}, "on_each_pair's_order": {"agree": 3, "disagree": 0}}, "rev-vdW-DF2 against r²SCAN+rVV10": {"on_each_member's_sign": {"agree": 3, "disagree": 0}, "on_each_pair's_order": {"agree": 3, "disagree": 0}, "mean_difference": 0.333, "mean_absolute_difference_as_percent_of_the_mean_size": 17.4, "mean_absolute_difference_in_changes_between_members_as_percent_of_their_mean_size": 12.3}, "RPBE-D3 against r²SCAN+rVV10": {"on_each_member's_sign": {"agree": 3, "disagree": 0}, "on_each_pair's_order": {"agree": 3, "disagree": 0}, "mean_difference": 0.517, "mean_absolute_difference_as_percent_of_the_mean_size": 27.0, "mean_absolute_difference_in_changes_between_members_as_percent_of_their_mean_size": 15.1}, "HSE06-D3 against r²SCAN+rVV10": {"on_each_member's_sign": {"agree": 3, "disagree": 0}, "on_each_pair's_order": {"agree": 3, "disagree": 0}, "mean_difference": -0.0767, "mean_absolute_difference_as_percent_of_the_mean_size": 4.0, "mean_absolute_difference_in_changes_between_members_as_percent_of_their_mean_size": 2.7}, "ωB97M-V against r²SCAN+rVV10": {"on_each_member's_sign": {"agree": 3, "disagree": 0}, "on_each_pair's_order": {"agree": 3, "disagree": 0}, "mean_difference": -0.05, "mean_absolute_difference_as_percent_of_the_mean_size": 3.7, "mean_absolute_difference_in_changes_between_members_as_percent_of_their_mean_size": 8.9}}}]}